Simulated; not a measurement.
{"formula": "TiMo2GaC2", "space_group": "P6_3/mmc", "property": "orbital make-up of the electronic states", "method": {"name": "r²SCAN, with Löwdin's projections of the states", "program": "our DFT code", "known_error": "In our tests on 61 crystals, our DFT code and VASP agreed within 0.05 eV on a centre and 1 point on a share nine times in ten, but another choice of orbitals often changes a share by 10 to 60% of itself, and typically moves a centre by 0.1 eV, or by 0.3 for an early metal's d and 0.7 for a metal's p."}, "notes": ["Our DFT code projects the states on free atoms' orbitals, made orthogonal by Löwdin's method, and our own script averages over energy, so counts and shares are approximate.", "A shell's centre is the mean energy of the middle 80% of its filled states, over all its element's atoms, and its marks are the means around their 10% and 90% points. Its count includes its share of the bonds, so a formally empty shell has one too.", "Energies are from the Fermi level, and states are counted down to −17 eV. A shell may have gaps between its marks, so its centre is a mean and needn't be a level. Weight in a distant band can pull a mark far out, and the centre too.", "Densities of states are of both spins, and are converged to about 5%, except beside narrow peaks and in dips. Those at the Fermi level are averaged over about 0.1 eV, so beside a steep edge they take in its tail.", "The rest of the states lies in shells that aren't named, such as most elements' outer s, or in no orbital, as between the atoms. Most metals' empty p shells aren't projected on, so their neighbours' counts and shares take in part of that weight."], "values": {"filled_shells": {"Ti 3d": {"electrons_per_atom": 2.8, "centre_eV": -3.86, "lower_mark_eV": null, "upper_mark_eV": -1.1}, "Mo 4d": {"electrons_per_atom": 5.1, "centre_eV": -3.42, "lower_mark_eV": -7.8, "upper_mark_eV": -0.7}, "Ga 4s": {"electrons_per_atom": 1.1, "centre_eV": -6.99, "lower_mark_eV": -9.7, "upper_mark_eV": -3.5}, "Ga 4p": {"electrons_per_atom": 2.1, "centre_eV": -3.84, "lower_mark_eV": null, "upper_mark_eV": -1.9}, "C 2p": {"electrons_per_atom": 3.2, "centre_eV": -4.59, "lower_mark_eV": -6.4, "upper_mark_eV": -2.4}}, "states_at_the_fermi_level_per_eV_per_atom": 0.43, "mean_states_per_eV_per_atom_in_ranges_from_the_fermi_level": {"−1.5 to 0 eV": 0.34, "−0.3 to 0 eV": 0.42, "0 to 0.3 eV": 0.4, "0 to 1.5 eV": 0.49}, "shares_at_the_fermi_level_percent": {"Mo 4d": 78, "Ti 3d": 9, "C 2p": 6, "Ga 4p": 5, "the rest": 2}, "states_at_the_fermi_level_per_eV_per_atom_of_its_element": {"Ti 3d": 0.24, "Mo 4d": 1.01, "Ga 4s": 0.007, "Ga 4p": 0.12, "C 2p": 0.072}}, "structure": {"cell": {"a": 2.996, "c": 18.567}, "sites": [["Ti", "2a", 0, 0, 0], ["Mo", "4f", "1/3", "2/3", 0.1346], ["Ga", "2b", 0, 0, 0.25], ["C", "4f", "1/3", "2/3", 0.5689]], "relaxed_in": "r²SCAN", "starting_structure": "a guess, made by putting other elements into another crystal's structure, and relaxing or resizing it with learned potentials"}, "ground_state": {"method": "r²SCAN", "program": "our DFT code", "energy_above_hull_meV_per_atom": 0, "magnetic_order": "none"}, "notes_on_the_results": {"notes": ["Part of Ti 3d lies far down, among the s bands, which pull its lower mark down to −9.1 eV, so that isn't given as a value.", "Part of Ga 4p lies far down, among the s bands, which pull its lower mark down to −8.3 eV, so that isn't given as a value.", "Within 1.5 eV of the Fermi level the density of states, per eV and atom and averaged over about 0.1 eV, is highest (0.67) at +0.85 eV. Within 1.5 eV of the Fermi level it is lowest (0.26) at −1.05 eV."]}, "run_times": {"this_property": ["Our DFT code, r²SCAN single point with density of states (12 atoms, 588 k-points, 2,500-point k-mesh for the density of states): 17 s on 16 vCPUs (AMD EPYC)."]}}